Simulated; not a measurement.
{"material": "amorphous Ge₃₆Te₆₄", "family": "chalcogenide glasses", "design": {"Ge": 36, "As": 0, "Sb": 0, "Si": 0, "Ga": 0, "chalcogens": {"Te": 100}}, "nominal_atomic_percent": {"Ge": 36, "Te": 64.0}, "method": "One small cell of this glass, which a learned potential quenched from the melt. r²SCAN-D3 in the DFT code relaxed the atoms without spin, in a cell whose volume the potential had set, and HSE06 was run on the result. A gap lies between a cell's highest filled and lowest empty levels at Γ. The gap without tail states leaves about four orbitals per hundred atoms out of each band. The formation energy is from the elements' crystals, with no correction. The quench is many orders of magnitude faster than any real melt's, and the glass has no hydrogen or pores, so a deposited film may be denser or lighter. This composition may crystallise or unmix when it is really melted. In tests r²SCAN-D3 lowered the potential's resting cells by 20 to 75 meV/atom, so the potential's structures are approximate.", "check_against_measurements": "None of these values has been checked against measurements.", "atoms_in_the_cell": {"Ge": 29, "Te": 51}, "shows_crystalline_order": false, "formation_energy_ev_per_atom": 0.052, "r2scan_gap_ev": 0.343, "r2scan_gap_without_tail_states_ev": 0.826, "hse06_gap_ev": 0.474, "hse06_gap_without_tail_states_ev": 1.135, "relaxation": {"converged": true, "steps": 21, "energy_change_ev": -2.062, "largest_force_left_ev_per_angstrom": 0.055}, "structure_from_the_learned_potential": {"cubic_cell_side_angstrom": 13.852, "positions_angstrom": {"Ge": [[9.083, 1.036, 6.036], [12.746, 13.375, 4.987], [7.657, 13.441, 11.942], [1.816, 13.543, 3.056], [0.505, 12.391, 13.131], [5.583, 7.029, 8.282], [0.468, 11.792, 1.734], [0.65, 7.482, 0.031], [11.275, 0.869, 11.574], [9.616, 10.445, 0.676], [12.157, 1.921, 8.017], [0.397, 10.156, 6.453], [11.287, 6.272, 13.567], [4.236, 13.797, 13.669], [3.73, 2.041, 5.34], [2.072, 7.46, 8.61], [12.204, 8.389, 2.923], [11.665, 7.274, 6.85], [5.995, 10.612, 12.727], [6.851, 10.936, 8.702], [12.794, 8.37, 10.054], [4.156, 9.52, 6.26], [10.565, 5.162, 3.977], [7.782, 7.48, 1.406], [5.093, 3.57, 11.768], [5.14, 5.557, 3.782], [12.912, 1.911, 4.48], [8.978, 3.389, 12.422], [6.721, 11.798, 5.35]], "Te": [[8.739, 11.413, 10.461], [2.482, 13.097, 9.051], [0.547, 1.934, 2.387], [7.476, 12.188, 0.619], [8.149, 9.975, 6.626], [8.762, 9.271, 2.993], [5.554, 2.301, 9.492], [9.308, 6.23, 5.983], [8.364, 8.542, 12.932], [10.027, 3.432, 8.028], [10.783, 5.097, 11.285], [13.016, 6.054, 4.127], [5.877, 7.4, 5.64], [7.018, 3.737, 3.595], [3.669, 5.312, 8.462], [5.111, 12.882, 11.165], [2.868, 1.928, 8.712], [11.924, 12.285, 2.712], [1.791, 0.83, 12.899], [11.83, 9.664, 5.388], [7.697, 5.92, 9.291], [5.853, 13.058, 7.477], [9.019, 1.546, 10.204], [12.414, 8.731, 12.699], [0.97, 9.156, 2.255], [11.293, 13.309, 7.204], [6.313, 2.783, 6.068], [10.528, 8.728, 8.917], [3.751, 10.753, 0.502], [2.624, 4.247, 12.359], [4.28, 0.557, 3.061], [2.88, 4.422, 4.316], [10.414, 2.482, 3.958], [1.883, 8.0, 5.836], [6.072, 2.106, 13.668], [2.689, 7.049, 12.225], [4.749, 10.795, 3.948], [11.954, 12.226, 11.982], [9.34, 5.325, 1.523], [13.288, 1.966, 10.369], [13.69, 6.07, 9.219], [4.973, 9.27, 9.588], [0.054, 3.163, 6.5], [10.725, 1.907, 0.006], [2.097, 10.537, 12.118], [5.232, 6.853, 1.512], [1.373, 12.718, 5.642], [6.479, 5.823, 11.784], [13.495, 5.124, 0.625], [8.342, 13.24, 3.962], [0.494, 10.314, 9.132]]}}, "structure_relaxed_by_dft": {"cubic_cell_side_angstrom": 13.852, "positions_angstrom": {"Ge": [[8.058, 0.464, 6.634], [13.02, 13.57, 5.07], [7.863, 13.271, 12.082], [1.914, 13.758, 2.855], [0.468, 12.482, 12.979], [5.728, 6.896, 8.381], [0.518, 11.939, 1.659], [0.475, 7.712, 13.707], [11.466, 1.047, 11.513], [9.607, 10.446, 0.84], [12.08, 2.081, 7.948], [0.598, 10.078, 6.236], [10.939, 6.65, 13.771], [4.3, 13.762, 13.59], [3.767, 1.786, 5.321], [2.13, 7.542, 8.759], [12.078, 8.702, 2.934], [12.033, 7.008, 6.766], [5.913, 10.47, 12.686], [7.012, 10.784, 8.649], [12.728, 8.327, 9.927], [4.241, 9.298, 6.084], [10.628, 5.052, 3.911], [7.771, 7.385, 1.57], [4.904, 3.873, 11.93], [5.205, 5.374, 4.02], [13.046, 2.042, 4.337], [8.993, 3.122, 12.419], [6.647, 11.496, 5.112]], "Te": [[8.873, 11.309, 10.415], [1.977, 13.36, 8.721], [0.481, 1.994, 2.084], [7.338, 11.998, 0.637], [8.229, 9.864, 6.534], [8.784, 9.162, 3.14], [5.291, 2.185, 9.899], [9.598, 5.926, 6.139], [8.618, 8.407, 13.132], [9.803, 3.451, 8.1], [10.446, 5.155, 11.575], [12.957, 6.151, 3.78], [6.082, 7.273, 5.683], [7.061, 3.526, 3.833], [3.663, 5.356, 8.624], [5.378, 12.735, 11.173], [2.843, 2.064, 8.439], [12.046, 12.327, 2.921], [1.885, 0.854, 12.751], [11.905, 9.542, 5.536], [7.812, 6.008, 9.769], [5.784, 12.766, 7.341], [9.142, 1.495, 10.182], [12.27, 8.94, 12.492], [0.954, 9.252, 2.147], [11.629, 13.402, 7.24], [6.24, 2.646, 6.323], [10.415, 8.156, 8.828], [3.667, 11.116, 0.349], [2.415, 4.433, 12.796], [4.399, 0.586, 2.763], [2.928, 4.2, 4.429], [10.521, 2.429, 3.941], [1.961, 7.77, 5.901], [6.59, 2.559, 13.516], [2.669, 7.347, 12.37], [4.721, 10.498, 3.691], [12.114, 12.37, 11.537], [9.17, 5.132, 1.688], [13.24, 2.426, 10.261], [0.049, 6.055, 9.587], [4.983, 9.274, 9.435], [13.786, 3.394, 6.47], [10.69, 1.738, 0.046], [2.078, 10.674, 11.897], [5.232, 6.645, 1.711], [1.738, 13.092, 5.463], [6.063, 6.268, 11.864], [13.443, 5.337, 0.329], [8.105, 13.353, 4.079], [0.196, 10.353, 8.906]]}}, "run_times": ["a learned potential's quench at 0.5 K/ps in LAMMPS, 4 melts to a run, 4 runs (400 atoms): 4,213 to 4,802 s each on 4 vCPUs (AMD EPYC, Intel Xeon).", "a learned potential's quench of 6 small cells in LAMMPS (80 atoms): 265 s on 4 vCPUs (Intel Xeon).", "r²SCAN-D3 relaxation, 6 runs (80 to 81 atoms): 140 to 714 s each on 16 vCPUs (AMD EPYC, Intel Xeon).", "r²SCAN-D3 single point, 6 runs (80 to 81 atoms): 11 to 51 s each on 16 vCPUs (AMD EPYC, Intel Xeon).", "HSE06 single point, 6 runs (80 to 81 atoms): 29 to 112 s each on 16 vCPUs (AMD EPYC, Intel Xeon)."]}